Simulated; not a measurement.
{"series": "Local modes of Be_Ga–H_i in β-Ga₂O₃, by charge", "what_changes": "the charge", "about": "These values are gathered from the members' own records, and the series may have further members that aren't given here. A pair of members is compared in the methods that have both. The methods disagree on it if two put it in opposite orders, each by more than any stated margin, and it's otherwise too close to tell if one is within that margin. Signs are counted likewise. A percentage is null where the mean size is within the margin. Agreement between methods doesn't show that they're right.", "quantities": [{"quantity": "the harmonic wavenumber of the highest local vibrational mode of the defect's light atoms and their neighbours, in cm⁻¹", "methods_and_checks": ["Plane-wave PAW DFT in VASP, by finite displacements, in cells of 64 to 224 sites. Each method relaxes the defect itself, on one fixed lattice. A mode counts as local only outside the host's phonon bands, so a defect with none may still vibrate faster than one whose mode lies in a gap between them. Another method's value is for the mode that is highest in r²SCAN, though it may not be that method's own highest. It's r²SCAN's value times their ratio, which may be from a smaller cell or fewer k-points. A small v is a vacancy. For modes of H, r²SCAN passed a check against 43 measured lines, mostly stretches, in Si, Ge, III–V and II–VI compounds and oxides. Taking the anharmonic fundamental where one is given, it was 3.3% off on average and 12% at worst, and its changes between defects in one host were 15% off, with the right sign in all 61 that were over 3%. Ten of those stretches have only a harmonic value, which was 5% too high on average. With the same anharmonic shifts, HSE06 was about 4% off (mostly too high), PBEsol 6% (mostly too low) and RPBE 3%."], "members": [{"member": "0", "note": "In r²SCAN it lies 354% above the host's phonon bands. The light atom with the largest share is H (94%), which is nearest to O at 0.97 Å.", "r²SCAN": 3670.0, "HSE06": 3750.0, "PBEsol": 3494.0, "RPBE": 3587.0}, {"member": "+1", "note": "In r²SCAN it lies 351% above the host's phonon bands. The light atom with the largest share is H (94%), which is nearest to O at 0.97 Å. A small gap between its levels may soften it.", "r²SCAN": 3649.0, "HSE06": 3720.0}], "agreement": {"margin": 10.0, "all methods": {"on_each_member's_sign": {"agree": 2, "disagree": 0}, "on_each_pair's_order": {"agree": 1, "disagree": 0}}, "HSE06 against r²SCAN": {"on_each_member's_sign": {"agree": 2, "disagree": 0}, "on_each_pair's_order": {"agree": 1, "disagree": 0}, "mean_difference": 75.5, "mean_absolute_difference_as_percent_of_the_mean_size": 2.1, "mean_absolute_difference_in_changes_between_members_as_percent_of_their_mean_size": 42.9}}}]}